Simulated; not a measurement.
{"series": "Wet etching by HO₂⁻, as an oxidant, with 2 further water molecules: MH–H with two M′H₃ groups", "what_changes": "the elements M and M′", "about": "These values are gathered from the members' own records, and the series may have further members that aren't given here. A pair of members is compared in the methods that have both. The methods disagree on it if two put it in opposite orders, each by more than any stated margin, and it's otherwise too close to tell if one is within that margin. Signs are counted likewise. A percentage is null where the mean size is within the margin. Agreement between methods doesn't show that they're right.", "quantities": [{"quantity": "the free-energy barrier at 25 °C, in kJ/mol, as the largest rise from the separate reactants, their complex or an intermediate", "methods_and_checks": ["Each cluster is a free molecule, whose name gives the bond that breaks after a dash, or as atoms 1 and 2 of its SMILES, and one step's rate isn't a film's etch rate. The functionals' values are def2-TZVPD single points by PySCF 2.15.1, in SMD water unless another continuum is named, on B3LYP-D4's structures, which a learned potential proposed, and with B3LYP-D4's vibrations. Any CCSD(T) is Psi4 1.11's DLPNO, with MP2's correction to the basis limit and ωB97M-V's solvation. The separate reactants are the cluster alone, and the etchant with its waters, each at 1 mol/L but for water, which is pure. Every method's barrier is along the path whose top is the lowest found by ωB97M-V, though it may start from a minimum beside that path, and every method's highest free energy is on that same path, which needn't be the lowest by the other methods. These calculations missed their check against measurements. ωB97M-V's barriers are 13 kJ/mol (17%) off on average for molecules in water, and order 49 of 53 clearly different pairs rightly, but its differences are about as far off as the measured ones are large. Against films' etch rates it's 27 kJ/mol (30%) off for Si, Ge and their compounds, and 44 (54%) too low for metals' oxides. It orders only 24 of 35 clear pairs of films rightly, and wrongly makes nitride faster than silica in dilute HF, and Ge slower than Si in H₂O₂.", "In our oxidations by peroxides, ωB97M-V is on average 14 kJ/mol (about 12% of the barrier) above CCSD(T) at 100 highest saddles whose O–O is over 1.7 Å, by up to 49, but on average level with it at 292 shorter ones. So a barrier with a long O–O is probably too high, and its choice between two mechanisms with unlike O–O lengths is unreliable.", "The products' complex is the lowest oxidised form that was found, which may lie further steps beyond the last saddle."], "members": [{"member": "SiH(SiH₃)₂–H", "note": "Oxidation in several steps.", "ωB97M-V": 87.5, "PBE0-D3(BJ)": 72.7, "r²SCAN-D4": 39.3, "LC-ωPBE-D3(BJ)": 112.2, "CCSD(T)": 73.9, "ωB97M-V in C-PCM": 77.4}, {"member": "GeH(GeH₃)₂–H", "note": "Oxidation in one step. Its record lists a doubt.", "ωB97M-V": 140.9, "PBE0-D3(BJ)": 115.0, "r²SCAN-D4": 83.2, "LC-ωPBE-D3(BJ)": 165.1, "ωB97M-V in C-PCM": 146.5}], "agreement": {"margin": 4.0, "all methods": {"on_each_member's_sign": {"agree": 2, "disagree": 0}, "on_each_pair's_order": {"agree": 1, "disagree": 0}}, "PBE0-D3(BJ) against ωB97M-V": {"on_each_member's_sign": {"agree": 2, "disagree": 0}, "on_each_pair's_order": {"agree": 1, "disagree": 0}, "mean_difference": -20.4, "mean_absolute_difference_as_percent_of_the_mean_size": 17.8, "mean_absolute_difference_in_changes_between_members_as_percent_of_their_mean_size": 20.8}, "r²SCAN-D4 against ωB97M-V": {"on_each_member's_sign": {"agree": 2, "disagree": 0}, "on_each_pair's_order": {"agree": 1, "disagree": 0}, "mean_difference": -53.0, "mean_absolute_difference_as_percent_of_the_mean_size": 46.4, "mean_absolute_difference_in_changes_between_members_as_percent_of_their_mean_size": 17.8}, "LC-ωPBE-D3(BJ) against ωB97M-V": {"on_each_member's_sign": {"agree": 2, "disagree": 0}, "on_each_pair's_order": {"agree": 1, "disagree": 0}, "mean_difference": 24.4, "mean_absolute_difference_as_percent_of_the_mean_size": 21.4, "mean_absolute_difference_in_changes_between_members_as_percent_of_their_mean_size": 0.9}, "ωB97M-V in C-PCM against ωB97M-V": {"on_each_member's_sign": {"agree": 2, "disagree": 0}, "on_each_pair's_order": {"agree": 1, "disagree": 0}, "mean_difference": -2.25, "mean_absolute_difference_as_percent_of_the_mean_size": 6.9, "mean_absolute_difference_in_changes_between_members_as_percent_of_their_mean_size": 29.4}}}, {"quantity": "the path's highest free energy above the separate reactants at 25 °C, in kJ/mol", "methods_and_checks": ["Each cluster is a free molecule, whose name gives the bond that breaks after a dash, or as atoms 1 and 2 of its SMILES, and one step's rate isn't a film's etch rate. The functionals' values are def2-TZVPD single points by PySCF 2.15.1, in SMD water unless another continuum is named, on B3LYP-D4's structures, which a learned potential proposed, and with B3LYP-D4's vibrations. Any CCSD(T) is Psi4 1.11's DLPNO, with MP2's correction to the basis limit and ωB97M-V's solvation. The separate reactants are the cluster alone, and the etchant with its waters, each at 1 mol/L but for water, which is pure. Every method's barrier is along the path whose top is the lowest found by ωB97M-V, though it may start from a minimum beside that path, and every method's highest free energy is on that same path, which needn't be the lowest by the other methods. These calculations missed their check against measurements. ωB97M-V's barriers are 13 kJ/mol (17%) off on average for molecules in water, and order 49 of 53 clearly different pairs rightly, but its differences are about as far off as the measured ones are large. Against films' etch rates it's 27 kJ/mol (30%) off for Si, Ge and their compounds, and 44 (54%) too low for metals' oxides. It orders only 24 of 35 clear pairs of films rightly, and wrongly makes nitride faster than silica in dilute HF, and Ge slower than Si in H₂O₂.", "In our oxidations by peroxides, ωB97M-V is on average 14 kJ/mol (about 12% of the barrier) above CCSD(T) at 100 highest saddles whose O–O is over 1.7 Å, by up to 49, but on average level with it at 292 shorter ones. So a barrier with a long O–O is probably too high, and its choice between two mechanisms with unlike O–O lengths is unreliable.", "The products' complex is the lowest oxidised form that was found, which may lie further steps beyond the last saddle."], "members": [{"member": "SiH(SiH₃)₂–H", "ωB97M-V": 87.5, "PBE0-D3(BJ)": 72.7, "r²SCAN-D4": 39.3, "LC-ωPBE-D3(BJ)": 112.2, "CCSD(T)": 73.9, "ωB97M-V in C-PCM": 77.4}, {"member": "GeH(GeH₃)₂–H", "ωB97M-V": 140.9, "PBE0-D3(BJ)": 115.0, "r²SCAN-D4": 83.2, "LC-ωPBE-D3(BJ)": 165.1, "ωB97M-V in C-PCM": 146.5}], "agreement": {"margin": 4.0, "all methods": {"on_each_member's_sign": {"agree": 2, "disagree": 0}, "on_each_pair's_order": {"agree": 1, "disagree": 0}}, "PBE0-D3(BJ) against ωB97M-V": {"on_each_member's_sign": {"agree": 2, "disagree": 0}, "on_each_pair's_order": {"agree": 1, "disagree": 0}, "mean_difference": -20.4, "mean_absolute_difference_as_percent_of_the_mean_size": 17.8, "mean_absolute_difference_in_changes_between_members_as_percent_of_their_mean_size": 20.8}, "r²SCAN-D4 against ωB97M-V": {"on_each_member's_sign": {"agree": 2, "disagree": 0}, "on_each_pair's_order": {"agree": 1, "disagree": 0}, "mean_difference": -53.0, "mean_absolute_difference_as_percent_of_the_mean_size": 46.4, "mean_absolute_difference_in_changes_between_members_as_percent_of_their_mean_size": 17.8}, "LC-ωPBE-D3(BJ) against ωB97M-V": {"on_each_member's_sign": {"agree": 2, "disagree": 0}, "on_each_pair's_order": {"agree": 1, "disagree": 0}, "mean_difference": 24.4, "mean_absolute_difference_as_percent_of_the_mean_size": 21.4, "mean_absolute_difference_in_changes_between_members_as_percent_of_their_mean_size": 0.9}, "ωB97M-V in C-PCM against ωB97M-V": {"on_each_member's_sign": {"agree": 2, "disagree": 0}, "on_each_pair's_order": {"agree": 1, "disagree": 0}, "mean_difference": -2.25, "mean_absolute_difference_as_percent_of_the_mean_size": 6.9, "mean_absolute_difference_in_changes_between_members_as_percent_of_their_mean_size": 29.4}}}]}